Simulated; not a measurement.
{"series": "Selective deposition: each precursor on a layer of SiMe₂Cl₂ [dichlorodimethylsilane] on amorphous Al₂O₃ with 7.2 OH per nm²", "what_changes": "the precursor", "about": "These values are gathered from the members' own records, and the series may have further members that aren't given here. A pair of members is compared in the methods that have both. The methods disagree on it if two put it in opposite orders, each by more than any stated margin, and it's otherwise too close to tell if one is within that margin. Signs are counted likewise. A percentage is null where the mean size is within the margin. Agreement between methods doesn't show that they're right.", "quantities": [{"quantity": "the whole precursor's adsorption energy on the full layer, in eV", "methods_and_checks": ["Plane-wave PAW DFT on slabs in the DFT code. Learned potentials proposed the structures, r²SCAN+rVV10 converged them, and any other method is a single point on those. Energies have no zero-point terms. Each member has the fastest of its searched reactions, by transition-state theory at 250 °C and 10 Pa, so the sort can change along the series. A product can fall back until its by-product leaves, or until a further step uses it up, which is assumed to take a second. An H atom that splits off an arriving molecule on a metal is assumed not to return. The layer is one packing in a small periodic cell, on an ideal slab, and a missing molecule repeats in every cell. A real layer has a range of gaps, and boundaries and dirt, and can spread aside to make room. A co-reactant can also change it, as by hydrolysing a silane's remaining ligands. So these numbers don't say whether a real film grows. No barrier in a layer has been checked against a measurement. Forty cases on layers were searched again, from another seed and with twice the effort. In r²SCAN+rVV10, 76 bound states moved by 0.06 eV on average (5% of the binding), and three were lower by 0.2 to 0.9 eV. 126 reactions' tops moved by 0.15 eV (13% of their mean distance from the gas's level): 12 were lower by 0.2 to 1.3 eV, and 14 higher by 0.2 to 1.0. So the fastest rate at 250 °C moved over a hundredfold on 17 of 75 faces. Both searches share their potentials and their rules for sites, and can miss the same path. These are calculated steps on ideal slabs, and no forecast of whether or where a film grows, even where the methods agree. A rule that we built on such steps called 22 of 50 published cases of selective deposition rightly (44%), where always saying “no selectivity” gets 25."], "members": [{"member": "MoCl₅ [molybdenum pentachloride]", "r²SCAN+rVV10": -0.51, "rev-vdW-DF2": -0.47, "optB88-vdW": -0.67, "HSE06-D3(BJ)": -0.64}, {"member": "MoO₂Cl₂ [dichlorodioxomolybdenum]", "r²SCAN+rVV10": -0.44, "rev-vdW-DF2": -0.38, "optB88-vdW": -0.54, "HSE06-D3(BJ)": -0.54, "ωB97M-V": -0.47}], "agreement": {"margin": 0.1, "all methods": {"on_each_member's_sign": {"agree": 2, "disagree": 0}, "on_each_pair's_order": {"agree": 0, "disagree": 0, "too_close_to_tell": 1}}, "rev-vdW-DF2 against r²SCAN+rVV10": {"on_each_member's_sign": {"agree": 2, "disagree": 0}, "on_each_pair's_order": {"agree": 0, "disagree": 0, "too_close_to_tell": 1}, "mean_difference": 0.05, "mean_absolute_difference_as_percent_of_the_mean_size": 10.5, "mean_absolute_difference_in_changes_between_members_as_percent_of_their_mean_size": null}, "optB88-vdW against r²SCAN+rVV10": {"on_each_member's_sign": {"agree": 2, "disagree": 0}, "on_each_pair's_order": {"agree": 0, "disagree": 0, "too_close_to_tell": 1}, "mean_difference": -0.13, "mean_absolute_difference_as_percent_of_the_mean_size": 27.4, "mean_absolute_difference_in_changes_between_members_as_percent_of_their_mean_size": null}, "HSE06-D3(BJ) against r²SCAN+rVV10": {"on_each_member's_sign": {"agree": 2, "disagree": 0}, "on_each_pair's_order": {"agree": 0, "disagree": 0, "too_close_to_tell": 1}, "mean_difference": -0.115, "mean_absolute_difference_as_percent_of_the_mean_size": 24.2, "mean_absolute_difference_in_changes_between_members_as_percent_of_their_mean_size": null}}}, {"quantity": "the energy of the fastest reaction's top on the full layer, from the reactants, in eV", "methods_and_checks": ["Plane-wave PAW DFT on slabs in the DFT code. Learned potentials proposed the structures, r²SCAN+rVV10 converged them, and any other method is a single point on those. Energies have no zero-point terms. Each member has the fastest of its searched reactions, by transition-state theory at 250 °C and 10 Pa, so the sort can change along the series. A product can fall back until its by-product leaves, or until a further step uses it up, which is assumed to take a second. An H atom that splits off an arriving molecule on a metal is assumed not to return. The layer is one packing in a small periodic cell, on an ideal slab, and a missing molecule repeats in every cell. A real layer has a range of gaps, and boundaries and dirt, and can spread aside to make room. A co-reactant can also change it, as by hydrolysing a silane's remaining ligands. So these numbers don't say whether a real film grows. No barrier in a layer has been checked against a measurement. Forty cases on layers were searched again, from another seed and with twice the effort. In r²SCAN+rVV10, 76 bound states moved by 0.06 eV on average (5% of the binding), and three were lower by 0.2 to 0.9 eV. 126 reactions' tops moved by 0.15 eV (13% of their mean distance from the gas's level): 12 were lower by 0.2 to 1.3 eV, and 14 higher by 0.2 to 1.0. So the fastest rate at 250 °C moved over a hundredfold on 17 of 75 faces. Both searches share their potentials and their rules for sites, and can miss the same path. These are calculated steps on ideal slabs, and no forecast of whether or where a film grows, even where the methods agree. A rule that we built on such steps called 22 of 50 published cases of selective deposition rightly (44%), where always saying “no selectivity” gets 25."], "members": [{"member": "MoCl₅ [molybdenum pentachloride]", "note": "O–[C₂H₆ClSi]* + MoCl₅ → O–MoCl₄* + [C₂H₆ClSi]Cl, where the inhibitor's group is in square brackets. Its top is a constrained structure, and no saddle. Somewhere on its path other bonds changed too, or an inhibitor was pushed up.", "rev-vdW-DF2": 2.93, "optB88-vdW": 2.73, "HSE06-D3(BJ)": 2.88}, {"member": "MoO₂Cl₂ [dichlorodioxomolybdenum]", "note": "O–[C₂H₆ClSi]* + MoO₂Cl₂ → O–MoO₂Cl* + [C₂H₆ClSi]Cl, where the inhibitor's group is in square brackets.", "r²SCAN+rVV10": 1.53, "rev-vdW-DF2": 1.73, "optB88-vdW": 1.55, "HSE06-D3(BJ)": 1.46, "ωB97M-V": 1.47}]}, {"quantity": "the whole precursor's adsorption energy on the layer with one molecule missing, in eV", "methods_and_checks": ["Plane-wave PAW DFT on slabs in the DFT code. Learned potentials proposed the structures, r²SCAN+rVV10 converged them, and any other method is a single point on those. Energies have no zero-point terms. Each member has the fastest of its searched reactions, by transition-state theory at 250 °C and 10 Pa, so the sort can change along the series. A product can fall back until its by-product leaves, or until a further step uses it up, which is assumed to take a second. An H atom that splits off an arriving molecule on a metal is assumed not to return. The layer is one packing in a small periodic cell, on an ideal slab, and a missing molecule repeats in every cell. A real layer has a range of gaps, and boundaries and dirt, and can spread aside to make room. A co-reactant can also change it, as by hydrolysing a silane's remaining ligands. So these numbers don't say whether a real film grows. No barrier in a layer has been checked against a measurement. Forty cases on layers were searched again, from another seed and with twice the effort. In r²SCAN+rVV10, 76 bound states moved by 0.06 eV on average (5% of the binding), and three were lower by 0.2 to 0.9 eV. 126 reactions' tops moved by 0.15 eV (13% of their mean distance from the gas's level): 12 were lower by 0.2 to 1.3 eV, and 14 higher by 0.2 to 1.0. So the fastest rate at 250 °C moved over a hundredfold on 17 of 75 faces. Both searches share their potentials and their rules for sites, and can miss the same path. These are calculated steps on ideal slabs, and no forecast of whether or where a film grows, even where the methods agree. A rule that we built on such steps called 22 of 50 published cases of selective deposition rightly (44%), where always saying “no selectivity” gets 25."], "members": [{"member": "MoCl₅ [molybdenum pentachloride]", "r²SCAN+rVV10": -0.64, "rev-vdW-DF2": -0.56, "optB88-vdW": -0.87, "HSE06-D3(BJ)": -0.86}, {"member": "MoO₂Cl₂ [dichlorodioxomolybdenum]", "r²SCAN+rVV10": -0.66, "rev-vdW-DF2": -0.54, "optB88-vdW": -0.8, "HSE06-D3(BJ)": -0.84, "ωB97M-V": -0.69}], "agreement": {"margin": 0.1, "all methods": {"on_each_member's_sign": {"agree": 2, "disagree": 0}, "on_each_pair's_order": {"agree": 0, "disagree": 0, "too_close_to_tell": 1}}, "rev-vdW-DF2 against r²SCAN+rVV10": {"on_each_member's_sign": {"agree": 2, "disagree": 0}, "on_each_pair's_order": {"agree": 0, "disagree": 0, "too_close_to_tell": 1}, "mean_difference": 0.1, "mean_absolute_difference_as_percent_of_the_mean_size": 15.4, "mean_absolute_difference_in_changes_between_members_as_percent_of_their_mean_size": null}, "optB88-vdW against r²SCAN+rVV10": {"on_each_member's_sign": {"agree": 2, "disagree": 0}, "on_each_pair's_order": {"agree": 0, "disagree": 0, "too_close_to_tell": 1}, "mean_difference": -0.185, "mean_absolute_difference_as_percent_of_the_mean_size": 28.5, "mean_absolute_difference_in_changes_between_members_as_percent_of_their_mean_size": null}, "HSE06-D3(BJ) against r²SCAN+rVV10": {"on_each_member's_sign": {"agree": 2, "disagree": 0}, "on_each_pair's_order": {"agree": 0, "disagree": 0, "too_close_to_tell": 1}, "mean_difference": -0.2, "mean_absolute_difference_as_percent_of_the_mean_size": 30.8, "mean_absolute_difference_in_changes_between_members_as_percent_of_their_mean_size": null}}}, {"quantity": "the energy of the fastest reaction's top on the layer with one molecule missing, from the reactants, in eV", "methods_and_checks": ["Plane-wave PAW DFT on slabs in the DFT code. Learned potentials proposed the structures, r²SCAN+rVV10 converged them, and any other method is a single point on those. Energies have no zero-point terms. Each member has the fastest of its searched reactions, by transition-state theory at 250 °C and 10 Pa, so the sort can change along the series. A product can fall back until its by-product leaves, or until a further step uses it up, which is assumed to take a second. An H atom that splits off an arriving molecule on a metal is assumed not to return. The layer is one packing in a small periodic cell, on an ideal slab, and a missing molecule repeats in every cell. A real layer has a range of gaps, and boundaries and dirt, and can spread aside to make room. A co-reactant can also change it, as by hydrolysing a silane's remaining ligands. So these numbers don't say whether a real film grows. No barrier in a layer has been checked against a measurement. Forty cases on layers were searched again, from another seed and with twice the effort. In r²SCAN+rVV10, 76 bound states moved by 0.06 eV on average (5% of the binding), and three were lower by 0.2 to 0.9 eV. 126 reactions' tops moved by 0.15 eV (13% of their mean distance from the gas's level): 12 were lower by 0.2 to 1.3 eV, and 14 higher by 0.2 to 1.0. So the fastest rate at 250 °C moved over a hundredfold on 17 of 75 faces. Both searches share their potentials and their rules for sites, and can miss the same path. These are calculated steps on ideal slabs, and no forecast of whether or where a film grows, even where the methods agree. A rule that we built on such steps called 22 of 50 published cases of selective deposition rightly (44%), where always saying “no selectivity” gets 25."], "members": [{"member": "MoCl₅ [molybdenum pentachloride]", "note": "O–H* + MoCl₅ → O–MoCl₄* + HCl. Somewhere on its path other bonds changed too, or an inhibitor was pushed up.", "r²SCAN+rVV10": 0.54, "rev-vdW-DF2": 0.73, "optB88-vdW": 0.43, "HSE06-D3(BJ)": 0.38}, {"member": "MoO₂Cl₂ [dichlorodioxomolybdenum]", "note": "O–[C₂H₆ClSi]* + MoO₂Cl₂ → O–MoOCl₂(O[C₂H₆ClSi])*, where the inhibitor's group is in square brackets.", "r²SCAN+rVV10": 0.17, "rev-vdW-DF2": 0.36, "optB88-vdW": 0.14, "HSE06-D3(BJ)": 0.18, "ωB97M-V": 0.21}], "agreement": {"margin": 0.1, "all methods": {"on_each_member's_sign": {"agree": 2, "disagree": 0}, "on_each_pair's_order": {"agree": 1, "disagree": 0}}, "rev-vdW-DF2 against r²SCAN+rVV10": {"on_each_member's_sign": {"agree": 2, "disagree": 0}, "on_each_pair's_order": {"agree": 1, "disagree": 0}, "mean_difference": 0.19, "mean_absolute_difference_as_percent_of_the_mean_size": 53.5, "mean_absolute_difference_in_changes_between_members_as_percent_of_their_mean_size": 0.0}, "optB88-vdW against r²SCAN+rVV10": {"on_each_member's_sign": {"agree": 2, "disagree": 0}, "on_each_pair's_order": {"agree": 1, "disagree": 0}, "mean_difference": -0.07, "mean_absolute_difference_as_percent_of_the_mean_size": 19.7, "mean_absolute_difference_in_changes_between_members_as_percent_of_their_mean_size": 21.6}, "HSE06-D3(BJ) against r²SCAN+rVV10": {"on_each_member's_sign": {"agree": 2, "disagree": 0}, "on_each_pair's_order": {"agree": 1, "disagree": 0}, "mean_difference": -0.075, "mean_absolute_difference_as_percent_of_the_mean_size": 23.9, "mean_absolute_difference_in_changes_between_members_as_percent_of_their_mean_size": 45.9}}}]}